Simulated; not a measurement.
{"formula": "Rb3As5O9", "space_group": "P31m", "property": "effective masses", "method": {"name": "r²SCAN without spin–orbit coupling or phonons, as the bare bands' conductivity masses, averaged over each edge's carriers at 300 K", "program": "The DFT code and BoltzTraP2 26.3.1", "known_error": "We have no test on bands as narrow as its holes', whose masses depend strongly on the functional, and whose real carriers often hop as small polarons, while in our tests the electrons' masses of 12 semiconductors were 8% off HSE06's."}, "notes": ["A carrier's mass is the harmonic mean over directions.", "The distance to the next band is the least at one k-point, among the states within 0.1 eV of the edge.", "The remaining notes are on the crystal's structure and ground state.", "The gap in r²SCAN is typically 20 to 30% too narrow, by our tests."], "values": {"electron_mass_mₑ": 0.66, "electron_masses_by_direction_mₑ": {"in the ab plane": 0.51, "along c": 1.5}, "electron_density_of_states_mass_mₑ": 0.72, "effective_density_of_conduction_states_at_300_K_per_cm3": 1.5e+19, "conduction_bottom_at": "A", "distance_to_the_next_conduction_band_eV": 0.88, "hole_mass_mₑ": 5.4, "hole_masses_by_direction_mₑ": {"in the ab plane": 3.9, "along c": 25}, "hole_density_of_states_mass_mₑ": 9.1, "effective_density_of_valence_states_at_300_K_per_cm3": 6.9e+20, "valence_top_at": "Γ", "distance_to_the_next_valence_band_eV": 0.0}, "structure": {"cell": {"a": 8.431, "c": 5.754}, "sites": [["Rb", "3c", 0.3823, 0, 0], ["As", "2b", "1/3", "2/3", 0.4819], ["As", "3c", 0.7457, 0, 0.5118], ["O", "3c", 0.6816, 0, 0.2357], ["O", "6d", 0.1874, 0.7212, 0.6469]], "relaxed_in": "r²SCAN", "starting_structure": "a guess, made by putting other elements into another crystal's structure, and relaxing or resizing it with learned potentials"}, "ground_state": {"method": "r²SCAN", "program": "dft", "energy_above_hull_meV_per_atom": 7, "magnetic_order": "none"}, "notes_on_the_results": {"notes": ["Two bands meet at the valence top, to within 5 meV."]}, "run_times": {"this_property": ["r²SCAN single point with band energies (17 atoms, 36 k-points, bands at 26 k-points): 40 s on 4 vCPUs (Intel Xeon).", "r²SCAN single point with band energies, 4 runs (17 atoms, 36 k-points): from 21 s (bands at 320 k-points) to 31 s (bands at 136 k-points) on 16 vCPUs, summing to 1.8 min.", "BoltzTraP2, band interpolation and Boltzmann transport (17 atoms, 3 bands, 276 irreducible k-points): 3 s on 4 vCPUs (AMD EPYC).", "Together these used 31 vCPU-minutes."]}}